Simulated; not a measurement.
{"formula": "Ba8Sb5Te", "space_group": "I-4", "property": "plasma frequency and Fermi velocity", "method": {"name": "r²SCAN+rVV10", "program": "The DFT code and BoltzTraP2 26.3.1", "known_error": "In our tests on 28 metals, its plasma frequencies missed the measured ones by 13% in the median and were mostly too high, most of all in the magnets Fe and FeSn, at 1.7 and 2.6 times the measured."}, "notes": ["BoltzTraP2 interpolated the bands from 144 irreducible k-points. The sums over the Fermi surface are at 300 K, without spin–orbit coupling. The plasma frequency is Drude's, unscreened. All electrons are taken to have one mean free path λ, which isn't calculated. Correlations that make electrons heavier are left out."], "caution": "The crystal's structure or ground state is in some doubt; see the notes after the results.", "values": {"plasma_frequency_eV": 1.26, "rms_fermi_velocity_1e5_m_per_s": 1.82, "resistivity_times_mean_free_path_1e-16_ohm_m2": 63.8, "lowest_plasma_frequency_eV": 1.24, "highest_plasma_frequency_eV": 1.31, "resistivity_times_mean_free_path_along_best_axis_1e-16_ohm_m2": 58.8, "resistivity_times_mean_free_path_along_worst_axis_1e-16_ohm_m2": 66.7}, "structure": {"cell": {"a": 10.451, "c": 10.435}, "sites": [["Ba", "8g", 0.0733, 0.1755, 0.3025], ["Ba", "8g", 0.0728, 0.3214, 0.9445], ["Sb", "2a", 0, 0, 0], ["Sb", "8g", 0.1268, 0.2494, 0.6235], ["Te", "2c", 0, 0.5, 0.25]], "relaxed_in": "r²SCAN+rVV10", "starting_structure": "a guess, made by putting other elements into another crystal's structure, and relaxing or resizing it with learned potentials"}, "ground_state": {"method": "r²SCAN+rVV10", "program": "dft", "energy_above_hull_meV_per_atom": 15, "magnetic_order": "none"}, "notes_on_the_results": {"notes": ["The plasma frequency is 1.24 eV in the ab plane and 1.31 along c, with a root mean square of 1.26. On their own k-mesh, these sums have 0.75 states per eV and atom at the Fermi level.", "The resistivity times λ is 66.7 × 10⁻¹⁶ Ω m² in the ab plane and 58.8 along c, with a harmonic mean of 63.8.", "The remaining notes are on the crystal's structure and ground state.", "The ground state's Fermi level lies about 0.3 eV below a gap of about 1.2 eV, with 1 hole between them for every 14 atoms.", "Spin–orbit coupling takes the ground state's density of states at the Fermi level from 0.71 to 0.43 per eV per atom. So large a change may come from a sharp peak, and is then unreliable."]}, "run_times": {"this_property": ["r²SCAN+rVV10 single point with band energies, 5 runs (14 atoms, 96 k-points): from 19 s (bands at 21 k-points) to 91 s (bands at 320 k-points) on 16 vCPUs (AMD EPYC), summing to 4.4 min.", "BoltzTraP2, band interpolation and Boltzmann transport, 3 runs (14 atoms): from 2 s (5 bands, 21 irreducible k-points) to 3 s (6 bands, 144 irreducible k-points) on 4 vCPUs (Intel Xeon), summing to 7 s.", "Together these used 71 vCPU-minutes."]}}